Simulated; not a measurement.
{"formula": "Sc3Ag3Sb4", "space_group": "I-43d", "property": "band gap", "method": {"name": "HSE06, without phonons or spin–orbit coupling, but for the values that name the coupling", "program": "dft", "known_error": "In our tests on 80 compounds of Cu or Ag, HSE06 missed the measured gap by 0.35 eV on average, and was usually too narrow."}, "notes": ["HSE06's band edges were sought on its k-mesh, at points where the ground state's bands lie at or near their edges, and where its own levels pointed to a narrower gap. So a place that symmetry doesn't fix is usually taken from those bands, and is only rough.", "The change that spin–orbit coupling makes to the gap is from HSE06 made self-consistent with it.", "Coordinates of k are in the reciprocal axes of the conventional cell."], "structure": {"cell": {"a": 9.662}, "sites": [["Sc", "12a", 0.375, 0, 0.25], ["Ag", "12b", 0.875, 0, 0.25], ["Sb", "16c", 0.0894, 0.0894, 0.0894]], "relaxed_in": "r²SCAN", "starting_structure": "a guess, made by putting other elements into a known structure and scaling its cell"}, "values": {"band_gap_eV": 0.76, "gap_type": "indirect", "valence_top_at": "near k = (0.29, 0.29, 0)", "conduction_bottom_at": "Γ", "least_direct_gap_eV": 1.0, "least_direct_gap_at": "near k = (0.17, 0.02, 0)", "band_gap_with_spin_orbit_eV": 0.69, "least_direct_gap_with_spin_orbit_eV": 0.89}, "ground_state": {"method": "r²SCAN", "program": "dft", "energy_above_hull_meV_per_atom": 221, "band_gap_eV": 0.55, "band_gap_with_spin_orbit_eV": 0.5, "magnetic_order": "none"}, "notes_on_the_results": {"notes": ["At their nearest, the two edges' k-points lie 0.26 Å⁻¹ apart."]}, "run_times": {"this_property": ["HSE06 single point with band energies, 2 runs (20 atoms, bands at 2 k-points): 62 s (32 k-points) and 97 s (2×2×2 k-mesh) on 16 vCPUs.", "HSE06+SOC single point with band energies (20 atoms, 2×2×2 k-mesh, bands at 2 k-points): 97 s on 32 vCPUs (AMD EPYC).", "Together these used 94 vCPU-minutes."]}}